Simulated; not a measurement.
{"formula": "Ba2AgSb2", "space_group": "C2/m", "property": "band gap", "method": {"name": "HSE06, without phonons or spin–orbit coupling, but for the values that name the coupling", "program": "dft", "known_error": "In our tests on 80 compounds of Cu or Ag, HSE06 missed the measured gap by 0.35 eV on average, and was usually too narrow."}, "notes": ["The change that spin–orbit coupling makes to the gap is from HSE06 made self-consistent with it.", "Coordinates of k are in the reciprocal axes of the conventional cell."], "caution": "Some of these results are doubtful; see the notes after them.", "structure": {"cell": {"a": 12.564, "b": 4.805, "c": 12.308, "beta": 111.42}, "sites": [["Ba", "4i", 0.08, 0, 0.4054], ["Ba", "4i", 0.3088, 0, 0.8532], ["Ag", "4i", 0.4177, 0, 0.1796], ["Sb", "4i", 0.0513, 0, 0.9136], ["Sb", "4i", 0.3392, 0, 0.3602]], "relaxed_in": "r²SCAN+rVV10", "starting_structure": "a guess, made by putting other elements into a known structure and scaling its cell"}, "values": {"band_gap_eV": 0.25, "gap_type": "indirect", "valence_top_at": "zone-boundary point k = (1, 0, 0)", "conduction_bottom_at": "zone-boundary point k = (0.5, 0.5, 0)", "least_direct_gap_eV": 0.3, "least_direct_gap_at": "zone-boundary point k = (1, 0, 0)", "band_gap_with_spin_orbit_eV": 0.23, "least_direct_gap_with_spin_orbit_eV": 0.29}, "ground_state": {"method": "r²SCAN+rVV10", "program": "dft", "energy_above_hull_meV_per_atom": 51, "band_gap_eV": 0.0, "band_gap_with_spin_orbit_eV": 0.0, "magnetic_order": "none"}, "notes_on_the_results": {"notes": ["In so narrow a gap the coupling may have inverted the bands, which this calculation doesn't check.", "The remaining notes are on the crystal's structure and ground state.", "The ground state's bands, in r²SCAN+rVV10, touch or overlap only slightly, and that functional can close a real gap."]}, "run_times": {"this_property": ["HSE06 single point with band energies, 9 runs (10 atoms): from 16 s (15 k-points, bands at 5 k-points) to 35 s (54 k-points, bands at 5 k-points) on 16 vCPUs (AMD EPYC), summing to 3.7 min.", "HSE06+SOC single point with band energies, 3 runs (10 atoms, 30 k-points): from 1.9 min (bands at 2 k-points) to 2.1 min (bands at 5 k-points) on 32 vCPUs (AMD EPYC), summing to 6.1 min.", "Together these used 4.2 vCPU-hours."]}}